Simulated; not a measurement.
{"formula": "Cs2CaAt2Cl2", "space_group": "I4/mmm", "property": "Bader charges", "method": {"name": "r²SCAN+rVV10, with Bader's analysis of the density", "program": "our DFT code", "known_error": "In our tests on over 100 crystals, our DFT code's and VASP's mean charges of an element differed by 0.01 e in the median, and by about 0.3 e at most, in perchlorates, where our DFT code's match a calculation with all the electrons."}, "notes": ["A Bader charge is not an oxidation state: in a salt it's usually smaller, and in an alloy it also counts how the atoms share the space.", "Our own script averages the atoms' charges, and gives any maximum of the density on a bond between two like atoms of a non-metal or metalloid to those atoms.", "The values leave out spin–orbit coupling.", "The remaining notes are on the crystal's structure and ground state.", "Nearly all the compounds of At from which the hull is built are copies of like elements' compounds, so a missing competing phase is likelier than usual.", "Spin–orbit coupling, left out unless a result names it, is strong in At. In our r²SCAN tests it raised four astatides' formation energies by 0.2 eV per At atom, lowered KAtF₄'s by as much, and narrowed the astatides' gaps by up to 0.9 eV.", "The gap in r²SCAN+rVV10 is typically 20 to 30% too narrow, by our tests.", "With spin–orbit coupling a gap in r²SCAN+rVV10 is usually too narrow, so it needn't be nearer the real one than the gap without."], "values": {"mean_charges_e": {"Cs": 0.82, "Ca": 1.56, "At": -0.76, "Cl": -0.84}, "mean_basin_volumes_Å3": {"Cs": 38.8, "Ca": 13.7, "At": 63.2, "Cl": 33.3}}, "structure": {"cell": {"a": 5.464, "c": 19.151}, "sites": [["Cs", "4e", 0, 0, 0.3718], ["Ca", "2a", 0, 0, 0], ["At", "4e", 0, 0, 0.1679], ["Cl", "4c", 0, 0.5, 0]], "relaxed_in": "r²SCAN+rVV10", "starting_structure": "a guess, made by putting other elements into another crystal's structure, with its cell estimated from like compounds, by learned potentials and a fit to DFT's volumes"}, "ground_state": {"method": "r²SCAN+rVV10", "program": "our DFT code", "energy_above_hull_meV_per_atom": 0, "magnetic_order": "none"}, "run_times": {"this_property": ["Our DFT code, r²SCAN+rVV10 single point with Bader charges (7 atoms, 147 k-points): 37 s on 4 vCPUs (Intel Xeon)."]}}